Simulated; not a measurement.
{"material": "P-4m2 Ga₂AsP(100) [zincblende (110)] on Fd-3m MgAl₂O₄(110)", "family": "junctions of semiconductors and insulators", "design": {"substrate": "MgAl2O4", "film": "Ga2AsP", "fit": 1}, "method": "One abrupt interface between two stoichiometric slabs in vacuum, at 0 K, with the film strained to the substrate. Indices are on the axes of each space group's standard setting. Each crystal was relaxed beforehand in r²SCAN+rVV10 in VASP. The learned potential PET-MAD ranked its faces and endings, and with D3 chose the arrangement, and but for magnetic metals and some other magnets set the film's thinning and inner displacements and each slab's far face, which DFT holds as they are. r²SCAN+rVV10 in our DFT code (PAW, 480 eV, dipole correction) relaxed up to 6 Å on each side of the interface, and the same atoms of each slab alone, for up to three pairs of endings. The values are those of the pair with the highest work of separation less the cost of its two cuts, which is the potential's less what the bare slabs gain in DFT. Band edges are those of the unstrained bulk crystals in HSE06, plus any spin–orbit shift from r²SCAN in VASP, lined up by the atoms' potentials in each slab's middle, and followed to the interface along any field there.", "check_against_measurements": {"summary": "The valence offsets were compared with published measurements on 103 pairs, whatever face was measured, and the conduction offsets on 40, many of them derived from measured gaps. They were 0.91 and 0.93 eV off (root mean square). Half of the valence offsets were within 0.38 eV, but 19 missed by over 1 eV, and the worst by 3.9 eV. Sorted afterwards, those with a face that is said to be made neutral by a partly filled plane, or with a warning of a field, did no better than predicting no change, and those with a gap of over 6 eV were about 1.2 eV off. The work and the dipole are unchecked. About a fifth of the library was added after this comparison: most of its magnets, ordered alloys and semimetals, every crystal of over 24 atoms, and those with Pr, Nd or a noble gas.", "properties": {"valence offset": {"bar": "missed, with a mean error in a change of 0.92 eV, against a bar of 0.35 and 1.76 for predicting no change", "least_change_taken_as_resolved": "0.95 eV"}, "conduction offset": {"bar": "missed, with a mean error in a change of 0.70 eV, against a bar of 0.35 and 1.42 for predicting no change", "least_change_taken_as_resolved": "0.95 eV"}}}, "known_limit": "Our DFT code often warns that a k-mesh, which is shifted off Γ, lacks the crystal's symmetry. For 107 bulk crystals with that warning, the HSE06 gaps were within 0.1 eV of VASP's. Its effect on the slabs is untested.", "warnings": ["Under this face, Ga₂AsP's ordered cell has planes with unlike shares of As and P, where a random alloy's are alike. So its bare levels and the values belong to this ordering and ending, and needn't be the alloy's.", "Ga₂AsP is a small ordered cell, which stands for a crystal whose mixed atoms are usually disordered. Its gap and band edges may differ from a random one's by a few tenths of an eV.", "Nothing tests how far the two crystals would react in time, or whether this interface could be grown. Other faces, endings or oxygen contents can give very different values."], "caution": "Some of these results are doubtful; see the notes after them.", "substrate": {"formula": "MgAl2O4", "space_group": "Fd-3m", "lattice_lengths_A": [8.062, 8.062, 8.062], "face": "(110)", "cells_in_the_ending": 1, "outer_planes_before_relaxing": "AlO, O at 0.3 Å, Mg₂Al₂O₄ at 1.6 Å, Al₂O₂ at 2.9 Å (the cut goes through a plane of Al₂O₂, and leaves it partly filled, with AlO)", "on_the_relaxed_bare_face": "each element's outermost atom lies at a depth of 0.0 Å for O, 0.3 Å for Al and 1.2 Å for Mg", "hse06_gap_eV": 7.27, "r2scan_rvv10_gap_without_spin_orbit_coupling_eV": 6.22, "spin_orbit_coupling_included": false, "bare_ionisation_energy_eV": 8.0, "bare_electron_affinity_eV": 0.73}, "film": {"formula": "Ga2AsP", "space_group": "P-4m2", "lattice_lengths_A": [3.912, 3.912, 5.561], "face": "(100)", "cells_in_the_ending": 1, "outer_planes_before_relaxing": "GaP, GaAs at 2.0 Å", "on_the_relaxed_bare_face": "each element's outermost atom lies at a depth of 0.0 Å for P, 0.5 Å for Ga and 2.0 Å for As", "note": "The lattice lengths are the unstrained crystal's, and the bare levels the strained film's.", "hse06_gap_eV": 1.76, "r2scan_rvv10_gap_without_spin_orbit_coupling_eV": 1.45, "spin_orbit_coupling_included": true, "bare_ionisation_energy_eV": 5.46, "bare_electron_affinity_eV": 3.7}, "fit": "2 cells of Ga₂AsP(100) on 1 of MgAl₂O₄(110), with [001] along [1-10], in 46.0 Å² and 146 atoms; the film is strained by +3.0% and +2.5% in the plane and −1.2% along its normal", "values": {"valence_offset_eV": 3.86, "conduction_offset_eV": -1.65, "work_of_separation_J_per_m2": 1.18, "shortest_distance_across_A": 1.93, "interface_dipole_eV": 1.32, "alignment": "straddling (type I), with the lower conduction edge in Ga₂AsP and the higher valence edge in Ga₂AsP"}, "standard_errors": {}, "definitions": {"valence_offset_eV": "The film's valence edge less the substrate's.", "conduction_offset_eV": "The film's conduction edge less the substrate's.", "work_of_separation_J_per_m2": "The energy to part the interface into two relaxed slabs, with the film still strained.", "shortest_distance_across_A": "The shortest distance between an atom of the substrate and one of the film.", "interface_dipole_eV": "How far joining raises the film's levels against the substrate's, from where a common vacuum level puts them."}, "search": ["the learned potential PET-MAD, with D3's dispersion, relaxed 32 placings of 2 pairs of endings, and has a work of separation of 1.17 J/m² for this one", "MgAl₂O₄ ends, before relaxing and in one cell of its face, in AlO, O at 0.3 Å, Mg₂Al₂O₄ at 1.6 Å, Al₂O₂ at 2.9 Å (the cut goes through a plane of Al₂O₂, and leaves it partly filled, with AlO)", "Ga₂AsP ends, before relaxing and in one cell of its face, in GaP, GaAs at 2.0 Å", "Ga₂AsP's indices are on its ordered cell's axes, and its (100) is the (110) face of its parent zincblende"], "other_endings": ["in the same DFT with Ga₂AsP ending in GaAs, GaP at 2.0 Å, which ranks 0.06 J/m² behind: valence offset +3.82 eV, conduction offset −1.69 eV, dipole +1.26 eV and work of separation 1.12 J/m², with a bare ionisation energy of 5.44 eV for Ga₂AsP and Ga–O nearest across (its joined cell's furthest atom, of Ga, moved 0.32 Å)"], "bonding": "shortest distance across 1.93 Å (Ga–O, the film's atom first); contacts within 1.17 times their covalent radii and 0.7 Å of both atoms' shortest: Ga–O 4.4 per nm² at 1.93–2.05 Å, P–Al 2.2 per nm² at 2.63 Å", "structure": {"cell_A": [[5.7, 0.0, 0.0], [0.0, 8.062, 0.0], [0.0, 0.0, 56.0]], "symbols": "O Al O Mg Mg Al Al O O O O O O Al Al O O Mg Mg Al Al O O O O O O Al Al O O Mg Mg Al Al O O O O O O Al Al O O Mg Mg Al Al O O O O O O Al Al O O Mg Mg Al Al O O O O O O Al Al O O Mg Mg Al Al O O O O O O Al Al O O Mg Mg Al Al O O O O O Al O Ga As Ga P Ga As Ga P Ga As Ga P Ga As Ga P Ga As Ga P Ga As Ga P Ga As Ga P Ga As Ga P Ga As Ga P Ga As Ga P Ga As Ga P Ga As Ga P", "substrate_atoms": 98, "positions_from_the_learned_potential_A": [[3.7, 4.55, 6.54], [3.01, 3.0, 6.87], [2.93, 1.2, 6.75], [2.95, 5.98, 7.74], [5.48, 4.13, 7.79], [1.57, 0.89, 8.02], [4.17, 0.88, 8.16], [4.21, 2.74, 8.21], [4.38, 7.2, 8.06], [1.48, 2.97, 7.8], [1.4, 7.17, 7.95], [2.78, 1.15, 9.36], [0.07, 0.91, 9.08], [0.06, 6.99, 9.23], [2.87, 3.04, 9.51], [2.86, 4.9, 9.49], [0.0, 5.12, 9.46], [0.01, 1.99, 10.74], [2.85, 7.97, 10.85], [4.29, 5.06, 10.78], [1.42, 5.05, 10.77], [1.26, 6.92, 10.77], [1.56, 3.14, 10.8], [4.46, 6.94, 10.79], [4.14, 3.13, 10.85], [5.7, 5.15, 12.06], [2.85, 4.93, 12.06], [2.85, 3.02, 12.21], [5.7, 7.05, 12.21], [0.0, 0.9, 12.36], [2.85, 1.12, 12.36], [2.85, 6.05, 13.63], [5.7, 4.03, 13.63], [1.43, 1.01, 13.63], [4.28, 1.01, 13.63], [4.12, 2.91, 13.63], [4.43, 7.16, 13.63], [1.58, 2.91, 13.63], [1.27, 7.16, 13.63], [2.85, 1.12, 14.91], [5.7, 0.9, 14.91], [0.0, 7.05, 15.06], [2.85, 3.02, 15.06], [2.85, 4.93, 15.21], [5.7, 5.15, 15.21], [5.7, 2.02, 16.48], [2.85, 0.0, 16.48], [4.28, 5.04, 16.48], [1.43, 5.04, 16.48], [1.27, 6.95, 16.48], [1.58, 3.13, 16.48], [4.43, 6.95, 16.48], [4.12, 3.13, 16.48], [0.0, 5.15, 17.76], [2.85, 4.93, 17.76], [2.85, 3.02, 17.91], [0.0, 7.05, 17.91], [5.7, 0.9, 18.06], [2.85, 1.12, 18.06], [2.85, 6.05, 19.34], [0.0, 4.03, 19.34], [1.43, 1.01, 19.34], [4.28, 1.01, 19.34], [4.12, 2.91, 19.34], [4.43, 7.16, 19.34], [1.58, 2.91, 19.34], [1.27, 7.16, 19.34], [2.85, 1.12, 20.61], [0.0, 0.9, 20.61], [0.0, 7.05, 20.76], [2.85, 3.02, 20.76], [2.85, 4.93, 20.91], [0.0, 5.15, 20.91], [5.7, 2.03, 22.17], [2.85, 7.98, 22.12], [4.28, 5.05, 22.19], [1.42, 5.05, 22.19], [1.25, 6.93, 22.19], [1.57, 3.15, 22.17], [4.45, 6.93, 22.17], [4.13, 3.15, 22.15], [0.01, 5.11, 23.54], [2.84, 4.93, 23.47], [2.85, 3.06, 23.51], [0.0, 6.99, 23.71], [0.02, 0.98, 23.84], [2.84, 1.17, 23.6], [2.83, 6.08, 25.1], [0.04, 3.99, 25.2], [1.54, 0.94, 24.86], [4.18, 0.94, 24.8], [4.16, 2.87, 24.89], [4.31, 7.25, 24.85], [1.58, 2.82, 25.03], [1.33, 7.25, 24.94], [2.92, 1.15, 26.25], [2.97, 3.04, 26.23], [2.7, 4.75, 26.53], [0.96, 7.0, 48.75], [2.13, 0.96, 49.46], [3.48, 0.96, 47.39], [4.83, 7.0, 47.27], [0.56, 7.01, 45.34], [2.02, 0.96, 45.38], [3.48, 0.96, 43.43], [4.84, 7.01, 43.42], [0.54, 7.03, 41.49], [1.99, 0.98, 41.49], [3.48, 0.96, 39.56], [4.84, 7.01, 39.56], [0.54, 7.03, 37.63], [1.99, 0.98, 37.63], [3.48, 0.96, 35.69], [4.84, 7.01, 35.69], [0.54, 7.03, 33.76], [1.99, 0.98, 33.76], [3.48, 0.98, 31.8], [4.84, 7.03, 31.86], [0.51, 7.03, 29.9], [1.99, 0.97, 29.84], [3.73, 0.84, 28.1], [5.04, 6.99, 27.89], [0.96, 2.97, 48.75], [2.13, 4.99, 49.46], [3.48, 4.99, 47.39], [4.83, 2.97, 47.27], [0.56, 2.98, 45.34], [2.02, 4.99, 45.38], [3.48, 4.99, 43.43], [4.84, 2.98, 43.42], [0.54, 3.0, 41.49], [1.99, 5.01, 41.49], [3.48, 4.99, 39.56], [4.84, 2.98, 39.56], [0.54, 3.0, 37.63], [1.99, 5.01, 37.63], [3.48, 4.99, 35.69], [4.84, 2.98, 35.69], [0.54, 3.0, 33.76], [1.99, 5.01, 33.76], [3.5, 5.01, 31.83], [4.85, 2.99, 31.83], [0.56, 3.0, 29.89], [1.97, 5.03, 29.94], [3.63, 5.13, 28.17], [4.93, 3.04, 27.91]], "relaxed_positions_A": [[3.7, 4.55, 6.54], [3.01, 3.0, 6.87], [2.93, 1.2, 6.75], [2.95, 5.98, 7.74], [5.48, 4.13, 7.79], [1.57, 0.89, 8.02], [4.17, 0.88, 8.16], [4.21, 2.74, 8.21], [4.38, 7.2, 8.06], [1.48, 2.97, 7.8], [1.4, 7.17, 7.95], [2.78, 1.15, 9.36], [0.07, 0.91, 9.08], [0.06, 6.99, 9.23], [2.87, 3.04, 9.51], [2.86, 4.9, 9.49], [0.0, 5.12, 9.46], [0.01, 1.99, 10.74], [2.85, 7.97, 10.85], [4.29, 5.06, 10.78], [1.42, 5.05, 10.77], [1.26, 6.92, 10.77], [1.56, 3.14, 10.8], [4.46, 6.94, 10.79], [4.14, 3.13, 10.85], [5.7, 5.15, 12.06], [2.85, 4.93, 12.06], [2.85, 3.02, 12.21], [5.7, 7.05, 12.21], [0.0, 0.9, 12.36], [2.85, 1.12, 12.36], [2.85, 6.05, 13.63], [5.7, 4.03, 13.63], [1.43, 1.01, 13.63], [4.28, 1.01, 13.63], [4.12, 2.91, 13.63], [4.43, 7.16, 13.63], [1.58, 2.91, 13.63], [1.27, 7.16, 13.63], [2.85, 1.12, 14.91], [5.7, 0.9, 14.91], [0.0, 7.05, 15.06], [2.85, 3.02, 15.06], [2.85, 4.93, 15.21], [5.7, 5.15, 15.21], [5.7, 2.02, 16.48], [2.85, 0.0, 16.48], [4.28, 5.04, 16.48], [1.43, 5.04, 16.48], [1.27, 6.95, 16.48], [1.58, 3.13, 16.48], [4.43, 6.95, 16.48], [4.12, 3.13, 16.48], [0.0, 5.15, 17.76], [2.85, 4.93, 17.76], [2.85, 3.02, 17.91], [0.0, 7.05, 17.91], [5.7, 0.9, 18.06], [2.85, 1.12, 18.06], [2.85, 6.05, 19.34], [0.0, 4.03, 19.34], [1.43, 1.01, 19.34], [4.28, 1.01, 19.34], [4.12, 2.91, 19.34], [4.43, 7.16, 19.34], [1.58, 2.91, 19.34], [1.27, 7.16, 19.34], [2.85, 1.12, 20.61], [0.0, 0.9, 20.61], [0.0, 7.05, 20.76], [2.85, 3.02, 20.76], [2.85, 4.93, 20.91], [0.0, 5.15, 20.91], [5.7, 2.02, 22.18], [2.85, 7.98, 22.13], [4.28, 5.05, 22.2], [1.42, 5.05, 22.2], [1.25, 6.93, 22.19], [1.57, 3.15, 22.17], [4.45, 6.93, 22.17], [4.13, 3.15, 22.15], [0.0, 5.11, 23.54], [2.84, 4.93, 23.48], [2.85, 3.06, 23.52], [-0.0, 7.0, 23.72], [0.01, 0.98, 23.85], [2.84, 1.17, 23.61], [2.82, 6.07, 25.13], [0.04, 4.0, 25.22], [1.53, 0.93, 24.87], [4.18, 0.93, 24.82], [4.16, 2.88, 24.89], [4.31, 7.24, 24.86], [1.57, 2.83, 25.02], [1.33, 7.25, 24.94], [2.91, 1.16, 26.28], [2.95, 3.03, 26.23], [2.7, 4.73, 26.55], [0.98, 7.0, 48.78], [2.16, 0.95, 49.49], [3.51, 0.95, 47.42], [4.86, 7.0, 47.3], [0.59, 7.0, 45.36], [2.04, 0.96, 45.41], [3.51, 0.95, 43.45], [4.86, 7.01, 43.45], [0.57, 7.03, 41.52], [2.01, 0.98, 41.52], [3.51, 0.95, 39.59], [4.86, 7.01, 39.58], [0.57, 7.03, 37.65], [2.01, 0.98, 37.65], [3.51, 0.95, 35.72], [4.86, 7.01, 35.72], [0.57, 7.03, 33.78], [2.01, 0.98, 33.79], [3.5, 0.97, 31.83], [4.86, 7.03, 31.87], [0.53, 7.02, 29.92], [2.01, 0.96, 29.86], [3.74, 0.83, 28.12], [5.06, 6.97, 27.89], [0.98, 2.97, 48.78], [2.16, 4.99, 49.49], [3.51, 4.98, 47.42], [4.86, 2.97, 47.3], [0.59, 2.97, 45.36], [2.04, 4.99, 45.41], [3.51, 4.98, 43.45], [4.86, 2.97, 43.45], [0.57, 3.0, 41.52], [2.01, 5.01, 41.52], [3.51, 4.98, 39.59], [4.86, 2.97, 39.58], [0.57, 3.0, 37.65], [2.01, 5.01, 37.65], [3.51, 4.98, 35.72], [4.86, 2.97, 35.72], [0.57, 3.0, 33.78], [2.01, 5.01, 33.79], [3.52, 5.0, 31.86], [4.87, 2.98, 31.85], [0.59, 2.99, 29.92], [1.99, 5.02, 29.95], [3.65, 5.1, 28.19], [4.97, 3.02, 27.91]], "largest_force_eV_per_A": 0.05}, "notes_on_the_results": {"warnings": ["MgAl₂O₄'s bare levels, and so the dipole, are those of its partly filled plane, and may be far from a real surface's. So may the line-up, where the crystals hardly bond."]}, "run_times": ["structure search with the learned potential PET-MAD and D3 (146 atoms): 415 s on 16 vCPUs (AMD EPYC).", "r²SCAN+rVV10 potentials and edges of a bulk crystal in our DFT code, 2 runs (4 to 14 atoms): 4 to 7 s each on 16 vCPUs (AMD EPYC, Intel Xeon).", "HSE06 band edges of a bulk crystal in our DFT code, 2 runs (4 to 14 atoms): 6 to 11 s each on 16 vCPUs (AMD EPYC, Intel Xeon).", "r²SCAN+rVV10 relaxation of a slab in our DFT code, 5 runs (48 to 146 atoms): 34 to 461 s each on 16 vCPUs (AMD EPYC, Intel Xeon).", "r²SCAN+rVV10 single point of a slab in our DFT code, 5 runs (48 to 146 atoms): 40 to 207 s each on 16 vCPUs (AMD EPYC, Intel Xeon)."]}